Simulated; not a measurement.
{"formula": "Sr10Si10O", "space_group": "Immm", "property": "Bader charges", "method": {"name": "r²SCAN, with Bader's analysis of the density", "program": "our DFT code", "known_error": "In our tests on over 100 crystals, our DFT code's and VASP's mean charges of an element differed by 0.01 e in the median, and by about 0.3 e at most, in perchlorates, where our DFT code's match a calculation with all the electrons."}, "notes": ["Sites are numbered by element in the order of the structure's list, and are given only where an element's atoms differ by 0.05 e or more.", "A Bader charge is not an oxidation state: in a salt it's usually smaller, and in an alloy it also counts how the atoms share the space.", "Our own script averages the atoms' charges, and gives any maximum of the density on a bond between two like atoms of a non-metal or metalloid to those atoms.", "Electrons between the atoms, as in an electride, count as an atom's unless the density has a maximum there."], "structure": {"cell": {"a": 4.837, "b": 12.883, "c": 17.867}, "sites": [["Sr", "2a", 0, 0, 0], ["Sr", "2c", 0.5, 0.5, 0], ["Sr", "4g", 0, 0.3022, 0], ["Sr", "4j", 0.5, 0, 0.3472], ["Sr", "8l", 0, 0.1641, 0.1895], ["Si", "4j", 0.5, 0, 0.1411], ["Si", "8l", 0, 0.1831, 0.3691], ["Si", "8l", 0, 0.3442, 0.4327], ["O", "2d", 0.5, 0, 0.5]], "relaxed_in": "r²SCAN", "starting_structure": "a guess, made by putting other elements into another crystal's structure, and relaxing or resizing it with learned potentials"}, "values": {"mean_charges_e": {"Sr": 1.34, "Si": -1.19, "O": -1.54}, "charges_of_unlike_sites_e": {"Sr1": 1.34, "Sr2": 1.36, "Sr3": 1.34, "Sr4": 1.39, "Sr5": 1.32, "Si1": -1.06, "Si2": -1.58, "Si3": -0.86}, "mean_basin_volumes_Å3": {"Sr": 20.7, "Si": 33.3, "O": 16.2}}, "ground_state": {"method": "r²SCAN", "program": "our DFT code", "energy_above_hull_meV_per_atom": 3, "magnetic_order": "none"}, "run_times": {"this_property": ["Our DFT code, r²SCAN single point with Bader charges (21 atoms, 160 k-points): 17 s on 16 vCPUs (AMD EPYC)."]}}